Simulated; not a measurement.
{"series": "Wet etching of SiF₃–NHSiH₃ by OH⁻", "what_changes": "the number of explicit waters", "about": "These values are gathered from the members' own records, and the series may have further members that aren't given here. A pair of members is compared in the methods that have both. The methods disagree on it if two put it in opposite orders, each by more than any stated margin, and it's otherwise too close to tell if one is within that margin. Signs are counted likewise. A percentage is null where the mean size is within the margin. Agreement between methods doesn't show that they're right.", "quantities": [{"quantity": "the free-energy barrier at 25 °C, in kJ/mol, as the largest rise from the separate reactants, their complex or an intermediate", "methods_and_checks": ["Each cluster is a free molecule, whose name gives the bond that breaks after a dash, or as atoms 1 and 2 of its SMILES, and one step's rate isn't a film's etch rate. The functionals' values are def2-TZVPD single points by PySCF 2.15.1, in SMD water unless another continuum is named, on B3LYP-D4's structures, which a learned potential proposed, and with B3LYP-D4's vibrations. Any CCSD(T) is Psi4 1.11's DLPNO, with MP2's correction to the basis limit and ωB97M-V's solvation. The separate reactants are the cluster alone, and the etchant with its waters, each at 1 mol/L but for water, which is pure. Every method's barrier is along the path whose top is the lowest found by ωB97M-V, though it may start from a minimum beside that path, and every method's highest free energy is on that same path, which needn't be the lowest by the other methods. These calculations missed their check against measurements. ωB97M-V's barriers are 13 kJ/mol (17%) off on average for molecules in water, and order 49 of 53 clearly different pairs rightly, but its differences are about as far off as the measured ones are large. Against films' etch rates it's 27 kJ/mol (30%) off for Si, Ge and their compounds, and 44 (54%) too low for metals' oxides. It orders only 24 of 35 clear pairs of films rightly, and wrongly makes nitride faster than silica in dilute HF, and Ge slower than Si in H₂O₂.", {"for": ["no further water molecules", "1 further water molecule"], "about": "The continuum alone hydrates a small ion too weakly, so with few waters the separate reactants lie too high, by tens of kJ/mol where there are none, and the levels above them are too low. The barrier can still be much higher, with so little water to carry a proton or hydrate the group that leaves."}, "Water's own path also runs in such a bath, so a barrier above water's doesn't mean that this etchant slows the step."], "members": [{"member": "no further water molecules", "note": "Associative.", "ωB97M-V": 117.7, "PBE0-D3(BJ)": 107.0, "r²SCAN-D4": 104.5, "LC-ωPBE-D3(BJ)": 115.8, "CCSD(T)": 119.2, "ωB97M-V in C-PCM": 121.8}, {"member": "1 further water molecule", "note": "Associative.", "ωB97M-V": 74.9, "PBE0-D3(BJ)": 63.4, "r²SCAN-D4": 59.6, "LC-ωPBE-D3(BJ)": 70.7, "CCSD(T)": 76.0, "ωB97M-V in C-PCM": 79.5}, {"member": "2 further water molecules", "note": "Associative.", "ωB97M-V": 63.8, "PBE0-D3(BJ)": 52.2, "r²SCAN-D4": 49.3, "LC-ωPBE-D3(BJ)": 57.9, "CCSD(T)": 64.4, "ωB97M-V in C-PCM": 64.0}, {"member": "3 further water molecules", "note": "Associative.", "ωB97M-V": 64.4, "PBE0-D3(BJ)": 54.5, "r²SCAN-D4": 49.5, "LC-ωPBE-D3(BJ)": 58.1, "CCSD(T)": 66.5, "ωB97M-V in C-PCM": 61.2}, {"member": "4 further water molecules", "note": "Associative. Its record lists a doubt.", "ωB97M-V": 59.9, "PBE0-D3(BJ)": 50.1, "r²SCAN-D4": 45.5, "LC-ωPBE-D3(BJ)": 54.5, "CCSD(T)": 59.3, "ωB97M-V in C-PCM": 58.3}, {"member": "6 further water molecules", "note": "Associative.", "ωB97M-V": 63.3, "LC-ωPBE-D3(BJ)": 53.3, "ωB97M-V in C-PCM": 62.4}]}, {"quantity": "the path's highest free energy above the separate reactants at 25 °C, in kJ/mol", "methods_and_checks": ["Each cluster is a free molecule, whose name gives the bond that breaks after a dash, or as atoms 1 and 2 of its SMILES, and one step's rate isn't a film's etch rate. The functionals' values are def2-TZVPD single points by PySCF 2.15.1, in SMD water unless another continuum is named, on B3LYP-D4's structures, which a learned potential proposed, and with B3LYP-D4's vibrations. Any CCSD(T) is Psi4 1.11's DLPNO, with MP2's correction to the basis limit and ωB97M-V's solvation. The separate reactants are the cluster alone, and the etchant with its waters, each at 1 mol/L but for water, which is pure. Every method's barrier is along the path whose top is the lowest found by ωB97M-V, though it may start from a minimum beside that path, and every method's highest free energy is on that same path, which needn't be the lowest by the other methods. These calculations missed their check against measurements. ωB97M-V's barriers are 13 kJ/mol (17%) off on average for molecules in water, and order 49 of 53 clearly different pairs rightly, but its differences are about as far off as the measured ones are large. Against films' etch rates it's 27 kJ/mol (30%) off for Si, Ge and their compounds, and 44 (54%) too low for metals' oxides. It orders only 24 of 35 clear pairs of films rightly, and wrongly makes nitride faster than silica in dilute HF, and Ge slower than Si in H₂O₂.", {"for": ["no further water molecules", "1 further water molecule"], "about": "The continuum alone hydrates a small ion too weakly, so with few waters the separate reactants lie too high, by tens of kJ/mol where there are none, and the levels above them are too low. The barrier can still be much higher, with so little water to carry a proton or hydrate the group that leaves."}, "Water's own path also runs in such a bath, so a barrier above water's doesn't mean that this etchant slows the step."], "members": [{"member": "no further water molecules", "ωB97M-V": 7.8, "PBE0-D3(BJ)": 7.0, "r²SCAN-D4": 1.2, "LC-ωPBE-D3(BJ)": 12.7, "CCSD(T)": 10.9, "ωB97M-V in C-PCM": -10.6}, {"member": "1 further water molecule", "ωB97M-V": 16.7, "PBE0-D3(BJ)": 16.0, "r²SCAN-D4": 9.5, "LC-ωPBE-D3(BJ)": 21.6, "CCSD(T)": 19.7, "ωB97M-V in C-PCM": 5.0}, {"member": "2 further water molecules", "ωB97M-V": 20.7, "PBE0-D3(BJ)": 21.0, "r²SCAN-D4": 15.2, "LC-ωPBE-D3(BJ)": 25.1, "CCSD(T)": 23.2, "ωB97M-V in C-PCM": 12.6}, {"member": "3 further water molecules", "ωB97M-V": 34.0, "PBE0-D3(BJ)": 36.1, "r²SCAN-D4": 29.0, "LC-ωPBE-D3(BJ)": 41.0, "CCSD(T)": 37.4, "ωB97M-V in C-PCM": 27.2}, {"member": "4 further water molecules", "ωB97M-V": 30.9, "PBE0-D3(BJ)": 29.7, "r²SCAN-D4": 25.6, "LC-ωPBE-D3(BJ)": 35.4, "CCSD(T)": 35.2, "ωB97M-V in C-PCM": 23.2}, {"member": "6 further water molecules", "ωB97M-V": 38.0, "PBE0-D3(BJ)": 37.5, "r²SCAN-D4": 33.0, "LC-ωPBE-D3(BJ)": 42.4, "ωB97M-V in C-PCM": 36.3}], "agreement": {"margin": 4.0, "all methods": {"on_each_member's_sign": {"agree": 5, "disagree": 1}, "on_each_pair's_order": {"agree": 12, "disagree": 0, "too_close_to_tell": 3}}, "PBE0-D3(BJ) against ωB97M-V": {"on_each_member's_sign": {"agree": 6, "disagree": 0}, "on_each_pair's_order": {"agree": 12, "disagree": 0, "too_close_to_tell": 3}, "mean_difference": -0.133, "mean_absolute_difference_as_percent_of_the_mean_size": 3.8, "mean_absolute_difference_in_changes_between_members_as_percent_of_their_mean_size": 9.4}, "r²SCAN-D4 against ωB97M-V": {"on_each_member's_sign": {"agree": 5, "disagree": 0, "too_close_to_tell": 1}, "on_each_pair's_order": {"agree": 12, "disagree": 0, "too_close_to_tell": 3}, "mean_difference": -5.77, "mean_absolute_difference_as_percent_of_the_mean_size": 23.4, "mean_absolute_difference_in_changes_between_members_as_percent_of_their_mean_size": 7.5}, "LC-ωPBE-D3(BJ) against ωB97M-V": {"on_each_member's_sign": {"agree": 6, "disagree": 0}, "on_each_pair's_order": {"agree": 12, "disagree": 0, "too_close_to_tell": 3}, "mean_difference": 5.02, "mean_absolute_difference_as_percent_of_the_mean_size": 20.3, "mean_absolute_difference_in_changes_between_members_as_percent_of_their_mean_size": 7.0}, "ωB97M-V in C-PCM against ωB97M-V": {"on_each_member's_sign": {"agree": 5, "disagree": 1}, "on_each_pair's_order": {"agree": 12, "disagree": 0, "too_close_to_tell": 3}, "mean_difference": -9.07, "mean_absolute_difference_as_percent_of_the_mean_size": 36.7, "mean_absolute_difference_in_changes_between_members_as_percent_of_their_mean_size": 46.3}, "CCSD(T) against ωB97M-V": {"on_each_member's_sign": {"agree": 5, "disagree": 0}, "on_each_pair's_order": {"agree": 8, "disagree": 0, "too_close_to_tell": 2}, "mean_difference": 3.26, "mean_absolute_difference_as_percent_of_the_mean_size": 14.8, "mean_absolute_difference_in_changes_between_members_as_percent_of_their_mean_size": 6.0}}}]}